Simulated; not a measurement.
{"series": "Selective deposition: Mo(CO)₆ [hexacarbonylmolybdenum] on a layer of Si(nBu)(OH)₃ [butyltrihydroxysilane] on each surface", "what_changes": "the surface", "about": "These values are gathered from the members' own records, and the series may have further members that aren't given here. A pair of members is compared in the methods that have both. The methods disagree on it if two put it in opposite orders, each by more than any stated margin, and it's otherwise too close to tell if one is within that margin. Signs are counted likewise. A percentage is null where the mean size is within the margin. Agreement between methods doesn't show that they're right.", "quantities": [{"quantity": "the whole precursor's adsorption energy on the full layer, in eV", "methods_and_checks": ["Plane-wave PAW DFT on slabs in the DFT code. Learned potentials proposed the structures, r²SCAN+rVV10 converged them, and any other method is a single point on those. Energies have no zero-point terms. Each member has the fastest of its searched reactions, by transition-state theory at 250 °C and 10 Pa, so the sort can change along the series. A product can fall back until its by-product leaves, or until a further step uses it up, which is assumed to take a second. An H atom that splits off an arriving molecule on a metal is assumed not to return. The layer is one packing in a small periodic cell, on an ideal slab, and a missing molecule repeats in every cell. A real layer has a range of gaps, and boundaries and dirt, and can spread aside to make room. A co-reactant can also change it, as by hydrolysing a silane's remaining ligands. So these numbers don't say whether a real film grows. No barrier in a layer has been checked against a measurement. Forty cases on layers were searched again, from another seed and with twice the effort. In r²SCAN+rVV10, 76 bound states moved by 0.06 eV on average (5% of the binding), and three were lower by 0.2 to 0.9 eV. 126 reactions' tops moved by 0.15 eV (13% of their mean distance from the gas's level): 12 were lower by 0.2 to 1.3 eV, and 14 higher by 0.2 to 1.0. So the fastest rate at 250 °C moved over a hundredfold on 17 of 75 faces. Both searches share their potentials and their rules for sites, and can miss the same path. These are calculated steps on ideal slabs, and no forecast of whether or where a film grows, even where the methods agree. A rule that we built on such steps called 22 of 50 published cases of selective deposition rightly (44%), where always saying “no selectivity” gets 25."], "members": [{"member": "amorphous Al₂O₃ with 7.2 OH per nm²", "r²SCAN+rVV10": -0.61, "rev-vdW-DF2": -0.54, "optB88-vdW": -0.83, "HSE06-D3(BJ)": -0.64, "ωB97M-V": -0.65}, {"member": "amorphous SiO₂ with 4.1 OH per nm²", "r²SCAN+rVV10": -0.67, "rev-vdW-DF2": -0.58, "optB88-vdW": -0.91, "HSE06-D3(BJ)": -0.71, "ωB97M-V": -0.72}, {"member": "amorphous Si₃N₄ with 4.3 NH₂ and 4.3 NH per nm²", "r²SCAN+rVV10": -0.49, "rev-vdW-DF2": -0.42, "optB88-vdW": -0.69, "HSE06-D3(BJ)": -0.53, "ωB97M-V": -0.56}, {"member": "bare TiN(100)", "r²SCAN+rVV10": -0.32, "rev-vdW-DF2": -0.26, "optB88-vdW": -0.43}]}, {"quantity": "the energy of the fastest reaction's top on the full layer, from the reactants, in eV"}, {"quantity": "the whole precursor's adsorption energy on the layer with one molecule missing, in eV", "methods_and_checks": ["Plane-wave PAW DFT on slabs in the DFT code. Learned potentials proposed the structures, r²SCAN+rVV10 converged them, and any other method is a single point on those. Energies have no zero-point terms. Each member has the fastest of its searched reactions, by transition-state theory at 250 °C and 10 Pa, so the sort can change along the series. A product can fall back until its by-product leaves, or until a further step uses it up, which is assumed to take a second. An H atom that splits off an arriving molecule on a metal is assumed not to return. The layer is one packing in a small periodic cell, on an ideal slab, and a missing molecule repeats in every cell. A real layer has a range of gaps, and boundaries and dirt, and can spread aside to make room. A co-reactant can also change it, as by hydrolysing a silane's remaining ligands. So these numbers don't say whether a real film grows. No barrier in a layer has been checked against a measurement. Forty cases on layers were searched again, from another seed and with twice the effort. In r²SCAN+rVV10, 76 bound states moved by 0.06 eV on average (5% of the binding), and three were lower by 0.2 to 0.9 eV. 126 reactions' tops moved by 0.15 eV (13% of their mean distance from the gas's level): 12 were lower by 0.2 to 1.3 eV, and 14 higher by 0.2 to 1.0. So the fastest rate at 250 °C moved over a hundredfold on 17 of 75 faces. Both searches share their potentials and their rules for sites, and can miss the same path. These are calculated steps on ideal slabs, and no forecast of whether or where a film grows, even where the methods agree. A rule that we built on such steps called 22 of 50 published cases of selective deposition rightly (44%), where always saying “no selectivity” gets 25."], "members": [{"member": "amorphous Al₂O₃ with 7.2 OH per nm²", "r²SCAN+rVV10": -0.82, "rev-vdW-DF2": -0.72, "optB88-vdW": -1.1, "HSE06-D3(BJ)": -0.92, "ωB97M-V": -0.88}, {"member": "amorphous SiO₂ with 4.1 OH per nm²", "r²SCAN+rVV10": -0.79, "rev-vdW-DF2": -0.66, "optB88-vdW": -1.04, "HSE06-D3(BJ)": -0.84, "ωB97M-V": -0.87}, {"member": "amorphous Si₃N₄ with 4.3 NH₂ and 4.3 NH per nm²", "r²SCAN+rVV10": -0.82, "rev-vdW-DF2": -0.74, "optB88-vdW": -1.11, "HSE06-D3(BJ)": -0.87, "ωB97M-V": -0.88}, {"member": "bare TiN(100)", "r²SCAN+rVV10": -0.63, "rev-vdW-DF2": -0.51, "optB88-vdW": -0.8}]}, {"quantity": "the energy of the fastest reaction's top on the layer with one molecule missing, from the reactants, in eV"}]}